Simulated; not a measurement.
{"formula": "LaY7O12", "space_group": "I2_12_12_1", "property": "dielectric response", "method": {"name": "r²SCAN perturbation theory, at 0 K", "program": "dft", "known_error": "In our tests against measurements, in r²SCAN, electronic permittivities of main-group and closed-shell compounds were typically 4% too high (65 crystals), and static ones under 20 were 4% off (85, mostly measured at room temperature)."}, "notes": ["The indices and the reflectance, at normal incidence, hold well below the gap and above the vibrations, and the polarisability is by Clausius and Mossotti's relation. A single permittivity is a mean over directions, and the single index and the reflectance follow from the mean electronic permittivity. The principal indices are listed lowest first, and the birefringence is their spread.", "Tensors have x along a and y in the plane of a and b, and a Born tensor is that of the atom at its site's listed position, with a row for each direction of the field. An element's sites are numbered in the structure's order.", "The listed frequencies are harmonic, at Γ and transverse, with each degenerate set given once. Stability away from Γ wasn't calculated.", "The static permittivity is for a cell that keeps its shape, so it leaves out any part from a piezoelectric strain.", "The remaining notes are on the crystal's structure and ground state.", "The gap in r²SCAN is typically 20 to 30% too narrow, by our tests."], "values": {"static_permittivity": 13.5, "electronic_permittivity": 3.79, "ionic_permittivity": 9.66, "refractive_index": 1.95, "principal_refractive_indices": [1.944, 1.949, 1.95], "birefringence": 0.006, "reflectance_below_the_gap": 0.103, "electronic_polarisability_Å3_per_formula_unit": 35.3, "static_permittivity_tensor": [[13.3, 0, 0], [0, 13.4, 0], [0, 0, 13.6]], "electronic_permittivity_tensor": [[3.8, 0, 0], [0, 3.78, 0], [0, 0, 3.8]], "born_charges_e": [{"site": "La", "mean": 3.95, "tensor": [[3.83, 0.47, 0], [0.5, 4.13, 0], [0, 0, 3.89]]}, {"site": "Y1", "mean": 3.62, "tensor": [[3.47, 0, 0], [0, 3.44, -0.38], [0, -0.38, 3.94]]}, {"site": "Y2", "mean": 3.64, "tensor": [[3.52, 0, 0], [0, 3.57, 0.34], [0, 0.39, 3.83]]}, {"site": "Y3", "mean": 3.62, "tensor": [[3.83, 0, -0.4], [0, 3.49, 0], [-0.35, 0, 3.55]]}, {"site": "Y4", "mean": 3.62, "tensor": [[3.87, 0, 0.33], [0, 3.47, 0], [0.27, 0, 3.52]]}, {"site": "Y5", "mean": 3.61, "tensor": [[3.51, -0.33, 0], [-0.35, 3.88, 0], [0, 0, 3.43]]}, {"site": "Y6", "mean": 3.78, "tensor": [[3.79, 0.5, 0.4], [0.47, 3.75, -0.46], [0.45, -0.41, 3.79]]}, {"site": "O1", "mean": -2.44, "tensor": [[-2.34, 0.03, -0.21], [0.06, -2.28, 0.25], [-0.16, 0.16, -2.69]]}, {"site": "O2", "mean": -2.52, "tensor": [[-2.42, 0.01, -0.27], [-0.04, -2.34, -0.31], [-0.28, -0.25, -2.81]]}, {"site": "O3", "mean": -2.45, "tensor": [[-2.69, -0.2, -0.2], [-0.26, -2.37, -0.02], [-0.28, -0.04, -2.29]]}, {"site": "O4", "mean": -2.49, "tensor": [[-2.72, 0.19, -0.17], [0.21, -2.37, 0], [-0.25, 0.02, -2.37]]}, {"site": "O5", "mean": -2.43, "tensor": [[-2.28, -0.25, 0.06], [-0.16, -2.67, 0.18], [0.02, 0.21, -2.33]]}, {"site": "O6", "mean": -2.48, "tensor": [[-2.35, 0.16, 0.14], [0.08, -2.71, -0.14], [0.09, -0.21, -2.37]]}], "infrared_active_frequencies_cm-1": [92, 112, 117, 117, 119, 120, 128, 130, 131, 139, 150, 150, 156, 160, 163, 164, 168, 175, 176, 177, 178, 187, 188, 194, 216, 220, 221, 226, 227, 229, 234, 235, 241, 274, 276, 281, 282, 285, 288, 296, 299, 301, 302, 302, 306, 314, 314, 314, 315, 316, 318, 328, 335, 337, 337, 339, 340, 342, 349, 350, 357, 366, 366, 380, 381, 384, 398, 398, 401, 419, 420, 422, 432, 435, 441, 441, 447, 455, 460, 470, 471, 516, 517, 526, 547, 548, 550, 577, 583, 585], "permittivity_that_each_adds": [0.01, 0.03, 0.02, 0.0, 0.0, 0.0, 0.01, 0.0, 0.0, 0.05, 0.01, 0.02, 0.0, 0.0, 0.0, 0.0, 0.02, 0.01, 0.04, 0.04, 0.0, 0.0, 0.0, 0.0, 0.02, 0.08, 0.09, 0.07, 0.03, 0.01, 0.0, 0.01, 0.0, 1.38, 0.63, 0.32, 0.0, 0.06, 0.42, 0.66, 0.82, 0.29, 0.23, 0.12, 0.0, 0.0, 0.24, 0.02, 0.09, 0.14, 0.38, 0.19, 0.0, 0.01, 0.13, 0.0, 0.01, 0.46, 0.92, 1.14, 0.0, 0.06, 0.1, 0.0, 0.0, 0.0, 0.05, 0.01, 0.02, 0.0, 0.0, 0.01, 0.0, 0.0, 0.04, 0.0, 0.0, 0.0, 0.0, 0.0, 0.0, 0.0, 0.0, 0.0, 0.02, 0.04, 0.03, 0.0, 0.0, 0.0], "other_optical_frequencies_cm-1": [106, 119, 127, 149, 178, 190, 217, 230, 234, 294, 308, 318, 331, 339, 351, 361, 369, 374, 390, 409, 427, 504, 549, 555, 562, 574, 581], "highest_polar_longitudinal_frequency_cm-1": 612}, "structure": {"cell": {"a": 10.697, "b": 10.707, "c": 10.721}, "sites": [["La", "4c", 0, 0.25, 0.2214], ["Y", "4a", 0.2852, 0, 0.25], ["Y", "4a", 0.7786, 0, 0.25], ["Y", "4b", 0.25, 0.214, 0], ["Y", "4b", 0.25, 0.7178, 0], ["Y", "4c", 0, 0.25, 0.7172], ["Y", "8d", 0.0025, 0.4989, 0.9955], ["O", "8d", 0.0977, 0.141, 0.869], ["O", "8d", 0.104, 0.3658, 0.3765], ["O", "8d", 0.1289, 0.4001, 0.6432], ["O", "8d", 0.1335, 0.0897, 0.134], ["O", "8d", 0.1394, 0.1305, 0.5988], ["O", "8d", 0.146, 0.3711, 0.0971]], "relaxed_in": "r²SCAN", "starting_structure": "a guess, made by putting other elements into another crystal's structure, and relaxing or resizing it with learned potentials"}, "ground_state": {"method": "r²SCAN", "program": "dft", "energy_above_hull_meV_per_atom": 13, "magnetic_order": "none"}, "notes_on_the_results": {"notes": ["Of the 9.66 that the ions add to the mean permittivity, 1.38 comes from the vibration at 274 cm⁻¹ (kinetic energy 79% O and 21% Y), 1.14 from that at 350 cm⁻¹ (87% O and 12% Y) and 0.92 from that at 349 cm⁻¹ (88% O and 12% Y). The polar vibrations' mean frequency, weighted by what each adds and taken over inverse squares, is 296 cm⁻¹. That leaves out those under 139 cm⁻¹, which together add only 0.07.", "The lowest optical vibration's kinetic energy is 65% La and 27% Y, and the highest one's 96% O."]}, "run_times": {"this_property": ["r²SCAN DFPT Γ-point phonons, permittivity and Born charges with their ground state (40 atoms, 3×3×3 k-mesh, further k-points of its own for the field's response): 5.1 min on 16 vCPUs (AMD EPYC)."]}}